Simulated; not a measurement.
{"series": "Thermal ALD on RuAl(100) from Ru(CO)5", "what_changes": "the co-reactant", "about": "These values are gathered from the members' own records, and the series may have further members that aren't given here. A pair of members is compared in the methods that have both. The methods disagree on it if two put it in opposite orders, each by more than any stated margin, and it's otherwise too close to tell if one is within that margin. Signs are counted likewise. A percentage is null where the mean size is within the margin. Agreement between methods doesn't show that they're right.", "quantities": [{"quantity": "the width of the film's window of self-limited growth up to 400 °C, in K (25 for each temperature in it)", "methods_and_checks": ["Our own mean-field simulations of thermal ALD on one face of the film, every 25 °C from 50 to 650 °C, with rate constants from plane-wave DFT: rev-vdW-DF2's structures and vibrations, and each functional's single points. Doses are 10 Pa of the precursor for 2 s and 100 Pa of each co-reactant for 10 s. optB88-vdW is close kin to rev-vdW-DF2, and RPBE has no dispersion, which can give a molecule a false barrier to landing. The model has only the film's own surface and buries free carbon only where a quantity says so, so it can miss the decomposition that ends a real window. It assumes that by-products never return, so that an uphill cycle can run, that a dose of Si or B limits itself, and that just one layer of a compound film can react in a cycle, and mixes freely. It also assumes that H and a co-reactant's own species don't crowd the precursor's, though in DFT's layers they do. Many windows rest on that, so a note gives rev-vdW-DF2's value with shared crowding where it differs. Each cycle has its own list of steps, whose choice can change a carbon-bearing precursor's growth hundreds of times, and decide whether there is any. A full layer can jam, since a step's products need their whole size in it, which can give a false lack of growth. Growth can be very sensitive to those sizes: making one residue 7% smaller cut one cycle's a hundredfold, and giving fragments that differ only in H their own sizes, in place of one, moved some onsets by over 200 K, in several functionals alike. Growth counts as the film's where it's near its composition, the precursor doesn't go on depositing with its residues, and no one foreign solid stays favoured, with over one atom a nm² of its foreign elements on the face, through all the doses (in unlimited growth, the precursor's) of the last cycle, or of most of the last ones where they swing. One usually is after some dose, so a real film may be impure. Growth doesn't count as self-limited where a longer dose of the precursor, or of a co-reactant with Al or Zn, was found to raise the deposit steeply, to several layers. All four functionals put every checked deposition from a halide, a carbonyl or RuO4 too far uphill, by about half of its enthalpy's mean size, so a lack of growth, or etching, may be false even where they agree. This model missed our pass mark against published processes (70% of each outcome right, and temperatures within 50 K, better than guessing their median and 75% in order). So did an earlier version, whose cases guided its changes. It ran at its own doses, on flat faces, and is fitted to no case, but wasn't built blind to any. Growth counted, self-limited or not, at any temperature that the paper tried, unless one foreign solid stayed favoured. The figures are rev-vdW-DF2's. Its new cases are too few for a pass. Of 6 processes that grew the metal, it grew it in 3, but all of those are just old cases with one more dose. In 6 that grew an oxide or a nitride, it grew no metal, but nothing else either. For 7 precursors, its temperatures of decomposition were a mean 219 K from the published ones (42% of the absolute temperature; +162 K with its sign), or 120 K (23%; +40 K) if their carbon can become graphite, against 85 K for guessing their median. Many of the published ones are only upper bounds, and one is disputed. On the old cases, which are no test of the changes, it grew the metal in 19 of the 24 that did (RPBE in 4, and rev-vdW-DF2 in 2 if every adsorbate crowds every other), and wrongly in 3 of the 11 that didn't. It was off by 78 K (16%; +58 K) in 18 lowest reported temperatures of growth, against 47 K for guessing, and by 267 K (50%; +255 K) in 8 of decomposition, or 126 K (24%; +37 K) with graphite, against 86 K. Temperatures outside 50 to 650 °C count as those ends, and without graphite 9 of the 15 precursors didn't decompose below 650 °C. Most of the processes that grew the metal burn the ligands of Ru, Rh or Ir, and none confirms the model's growth from a chloride, or of a silicide or an aluminide. The model also missed our pass mark on published processes for Co, Cu, Ni, Pt, W and four nitrides, with no silicide or aluminide among them. They were listed beforehand, but the model was then changed after runs on closely related cycles, and a few weren't calculated. In rev-vdW-DF2 it grew the metal in 13 of 15 that did (7 if every adsorbate crowds every other, and 4 in RPBE), though two of those were only a Cu precursor's own decomposition. The count stayed at 13 until more of nitrogen's steps were added, which made it 14, but that came after these results had been seen, so the gain is no test. It grew the metal in just 2 of 12 more that had been set aside as poorer tests. It grew a conducting nitride in 2 of 10 that did, and only from 450 °C. Of 28 that gave an oxide, another nitride or nothing, it wrongly grew the conductor in 11 (4 with that crowding), and nothing in 14. With O₂ or O₃ as the only co-reactant, all 12 processes of Co, Cu, Ni and W really gave oxides, but it gave the metal in 7. It was off by a mean 122 K (23% of the absolute temperature; +89 K with its sign) in 11 lowest reported temperatures of growth, most of all on the nitrides, against 79 K for guessing their median. In 11 temperatures of decomposition, many only bounds and none on Cu or Ni, it was off by 264 K (51%; +264 K), or 135 K (26%; +84 K) with graphite, against 66 K. Those figures count as 650 °C the 2 that didn't grow below that, and the 7 that didn't decompose (1 with graphite)."], "members": [{"member": "Al(C2H5)3", "note": "Any metal from the precursor by itself grows at this compound face's rates, though it would soon cover the face, so such growth may be false. The precursor's carbon has no sink in the model's main runs, so any that stays shuts the face, and limits the growth by assumption. A lack of deposition by the precursor alone, or a window's upper end, is therefore no sign that it's stable. In the other limit, if its carbon can also become graphite with no barrier, which may be too easy, the precursor alone first goes on depositing at 425 °C in rev-vdW-DF2. Only bare C atoms and chains become graphite, so any other fragments can jam the face, and delay that by over 100 K.", "rev-vdW-DF2": 0.0, "r²SCAN+rVV10": 0.0, "optB88-vdW": 0.0, "RPBE": 0.0}, {"member": "Al(CH3)2Cl and then H2", "note": "Any metal from the precursor by itself grows at this compound face's rates, though it would soon cover the face, so such growth may be false. The precursor's carbon has no sink in the model's main runs, so any that stays shuts the face, and limits the growth by assumption. A lack of deposition by the precursor alone, or a window's upper end, is therefore no sign that it's stable. In the other limit, if its carbon can also become graphite with no barrier, which may be too easy, the precursor alone first goes on depositing at 425 °C in rev-vdW-DF2. Only bare C atoms and chains become graphite, so any other fragments can jam the face, and delay that by over 100 K.", "rev-vdW-DF2": 0.0, "r²SCAN+rVV10": 0.0, "optB88-vdW": 0.0, "RPBE": 0.0}, {"member": "Al(CH3)3", "note": "Any metal from the precursor by itself grows at this compound face's rates, though it would soon cover the face, so such growth may be false. The precursor's carbon has no sink in the model's main runs, so any that stays shuts the face, and limits the growth by assumption. A lack of deposition by the precursor alone, or a window's upper end, is therefore no sign that it's stable. In the other limit, if its carbon can also become graphite with no barrier, which may be too easy, the precursor alone first goes on depositing at 425 °C in rev-vdW-DF2. Only bare C atoms and chains become graphite, so any other fragments can jam the face, and delay that by over 100 K.", "rev-vdW-DF2": 0.0, "r²SCAN+rVV10": 0.0, "optB88-vdW": 0.0, "RPBE": 0.0}, {"member": "Al(CH3)3 and then H2", "note": "Any metal from the precursor by itself grows at this compound face's rates, though it would soon cover the face, so such growth may be false. The precursor's carbon has no sink in the model's main runs, so any that stays shuts the face, and limits the growth by assumption. A lack of deposition by the precursor alone, or a window's upper end, is therefore no sign that it's stable. In the other limit, if its carbon can also become graphite with no barrier, which may be too easy, the precursor alone first goes on depositing at 425 °C in rev-vdW-DF2. Only bare C atoms and chains become graphite, so any other fragments can jam the face, and delay that by over 100 K.", "rev-vdW-DF2": 0.0, "r²SCAN+rVV10": 0.0, "optB88-vdW": 0.0, "RPBE": 0.0}, {"member": "Al(CH3CH(CH2)CH3)3", "note": "Any metal from the precursor by itself grows at this compound face's rates, though it would soon cover the face, so such growth may be false. The precursor's carbon has no sink in the model's main runs, so any that stays shuts the face, and limits the growth by assumption. A lack of deposition by the precursor alone, or a window's upper end, is therefore no sign that it's stable. In the other limit, if its carbon can also become graphite with no barrier, which may be too easy, the precursor alone first goes on depositing at 425 °C in rev-vdW-DF2. Only bare C atoms and chains become graphite, so any other fragments can jam the face, and delay that by over 100 K.", "rev-vdW-DF2": 0.0, "r²SCAN+rVV10": 0.0, "optB88-vdW": 0.0, "RPBE": 0.0}, {"member": "Al(N(CH3)2)3 and then H2", "note": "Any metal from the precursor by itself grows at this compound face's rates, though it would soon cover the face, so such growth may be false. The precursor's carbon has no sink in the model's main runs, so any that stays shuts the face, and limits the growth by assumption. A lack of deposition by the precursor alone, or a window's upper end, is therefore no sign that it's stable. In the other limit, if its carbon can also become graphite with no barrier, which may be too easy, the precursor alone first goes on depositing at 425 °C in rev-vdW-DF2. Only bare C atoms and chains become graphite, so any other fragments can jam the face, and delay that by over 100 K.", "rev-vdW-DF2": 0.0, "r²SCAN+rVV10": 0.0, "optB88-vdW": 0.0, "RPBE": 0.0}, {"member": "AlCl3 and then H2", "note": "Any metal from the precursor by itself grows at this compound face's rates, though it would soon cover the face, so such growth may be false. The precursor's carbon has no sink in the model's main runs, so any that stays shuts the face, and limits the growth by assumption. A lack of deposition by the precursor alone, or a window's upper end, is therefore no sign that it's stable. In the other limit, if its carbon can also become graphite with no barrier, which may be too easy, the precursor alone first goes on depositing at 425 °C in rev-vdW-DF2. Only bare C atoms and chains become graphite, so any other fragments can jam the face, and delay that by over 100 K.", "rev-vdW-DF2": 0.0, "r²SCAN+rVV10": 0.0, "optB88-vdW": 0.0, "RPBE": 0.0}, {"member": "AlH(CH3)2", "note": "Any metal from the precursor by itself grows at this compound face's rates, though it would soon cover the face, so such growth may be false. The precursor's carbon has no sink in the model's main runs, so any that stays shuts the face, and limits the growth by assumption. A lack of deposition by the precursor alone, or a window's upper end, is therefore no sign that it's stable. In the other limit, if its carbon can also become graphite with no barrier, which may be too easy, the precursor alone first goes on depositing at 425 °C in rev-vdW-DF2. Only bare C atoms and chains become graphite, so any other fragments can jam the face, and delay that by over 100 K. No calculated solid limits how fast AlH3 can leave, so that volatility is assumed.", "rev-vdW-DF2": 0.0, "r²SCAN+rVV10": 0.0, "optB88-vdW": 0.0, "RPBE": 0.0}, {"member": "AlH3(N(CH3)3)", "note": "Any metal from the precursor by itself grows at this compound face's rates, though it would soon cover the face, so such growth may be false. The precursor's carbon has no sink in the model's main runs, so any that stays shuts the face, and limits the growth by assumption. A lack of deposition by the precursor alone, or a window's upper end, is therefore no sign that it's stable. In the other limit, if its carbon can also become graphite with no barrier, which may be too easy, the precursor alone first goes on depositing at 425 °C in rev-vdW-DF2. Only bare C atoms and chains become graphite, so any other fragments can jam the face, and delay that by over 100 K. No calculated solid limits how fast AlH3 can leave, so that volatility is assumed.", "rev-vdW-DF2": 0.0, "r²SCAN+rVV10": 0.0, "optB88-vdW": 0.0, "RPBE": 0.0}], "agreement": {"margin": 25.0, "all methods but RPBE": {"on_each_member's_sign": {"agree": 0, "disagree": 0, "too_close_to_tell": 9}, "on_each_pair's_order": {"agree": 0, "disagree": 0, "too_close_to_tell": 36}}, "all methods": {"on_each_member's_sign": {"agree": 0, "disagree": 0, "too_close_to_tell": 9}, "on_each_pair's_order": {"agree": 0, "disagree": 0, "too_close_to_tell": 36}}, "r²SCAN+rVV10 against rev-vdW-DF2": {"on_each_member's_sign": {"agree": 0, "disagree": 0, "too_close_to_tell": 9}, "on_each_pair's_order": {"agree": 0, "disagree": 0, "too_close_to_tell": 36}, "mean_difference": 0.0, "mean_absolute_difference_as_percent_of_the_mean_size": null, "mean_absolute_difference_in_changes_between_members_as_percent_of_their_mean_size": null}, "optB88-vdW against rev-vdW-DF2": {"on_each_member's_sign": {"agree": 0, "disagree": 0, "too_close_to_tell": 9}, "on_each_pair's_order": {"agree": 0, "disagree": 0, "too_close_to_tell": 36}, "mean_difference": 0.0, "mean_absolute_difference_as_percent_of_the_mean_size": null, "mean_absolute_difference_in_changes_between_members_as_percent_of_their_mean_size": null}, "RPBE against rev-vdW-DF2": {"on_each_member's_sign": {"agree": 0, "disagree": 0, "too_close_to_tell": 9}, "on_each_pair's_order": {"agree": 0, "disagree": 0, "too_close_to_tell": 36}, "mean_difference": 0.0, "mean_absolute_difference_as_percent_of_the_mean_size": null, "mean_absolute_difference_in_changes_between_members_as_percent_of_their_mean_size": null}}}]}